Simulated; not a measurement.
{"material": "P-3m1 AgScSe₂(0001) on I4/mmm Ba₂ZrS₄(110)", "family": "junctions of semiconductors and insulators", "design": {"substrate": "Ba2ZrS4", "film": "AgScSe2", "fit": 1}, "method": "One abrupt interface between two stoichiometric slabs in vacuum, at 0 K, with the film strained to the substrate. Indices are on the axes of each space group's standard setting. Each crystal was relaxed beforehand in r²SCAN+rVV10 in VASP. The learned potential PET-MAD ranked its faces and endings, and with D3 chose the arrangement, and but for magnetic metals and some other magnets set the film's thinning and inner displacements and each slab's far face, which DFT holds as they are. r²SCAN+rVV10 in our DFT code (PAW, 480 eV, dipole correction) relaxed up to 6 Å on each side of the interface, and the same atoms of each slab alone, for up to three pairs of endings. The values are those of the pair with the highest work of separation less the cost of its two cuts, which is the potential's less what the bare slabs gain in DFT. Band edges are those of the unstrained bulk crystals in HSE06, plus any spin–orbit shift from r²SCAN in VASP, lined up by the atoms' potentials in each slab's middle, and followed to the interface along any field there.", "check_against_measurements": {"summary": "The valence offsets were compared with published measurements on 103 pairs, whatever face was measured, and the conduction offsets on 40, many of them derived from measured gaps. They were 0.91 and 0.93 eV off (root mean square). Half of the valence offsets were within 0.38 eV, but 19 missed by over 1 eV, and the worst by 3.9 eV. Sorted afterwards, those with a face that is said to be made neutral by a partly filled plane, or with a warning of a field, did no better than predicting no change, and those with a gap of over 6 eV were about 1.2 eV off. The work and the dipole are unchecked. About a fifth of the library was added after this comparison: most of its magnets, ordered alloys and semimetals, every crystal of over 24 atoms, and those with Pr, Nd or a noble gas.", "properties": {"valence offset": {"bar": "missed, with a mean error in a change of 0.92 eV, against a bar of 0.35 and 1.76 for predicting no change", "least_change_taken_as_resolved": "0.95 eV"}, "conduction offset": {"bar": "missed, with a mean error in a change of 0.70 eV, against a bar of 0.35 and 1.42 for predicting no change", "least_change_taken_as_resolved": "0.95 eV"}}}, "known_limit": "Our DFT code often warns that a k-mesh, which is shifted off Γ, lacks the crystal's symmetry. For 107 bulk crystals with that warning, the HSE06 gaps were within 0.1 eV of VASP's. Its effect on the slabs is untested.", "warnings": ["Nothing tests how far the two crystals would react in time, or whether this interface could be grown. Other faces, endings or oxygen contents can give very different values."], "caution": "Some of these results are doubtful; see the notes after them.", "substrate": {"formula": "Ba2ZrS4", "space_group": "I4/mmm", "lattice_lengths_A": [4.958, 4.958, 15.764], "face": "(110)", "cells_in_the_ending": 1, "outer_planes_before_relaxing": "S, Ba₂ZrS₂ at 1.8 Å (the cut goes through a plane of S₂, and leaves it partly filled, with S)", "on_the_relaxed_bare_face": "each element's outermost atom lies at a depth of 0.0 Å for S, 1.4 Å for Zr and 1.7 Å for Ba", "hse06_gap_eV": 1.36, "r2scan_rvv10_gap_without_spin_orbit_coupling_eV": 0.9, "spin_orbit_coupling_included": true, "bare_ionisation_energy_eV": 6.17, "bare_electron_affinity_eV": 4.8}, "film": {"formula": "AgScSe2", "space_group": "P-3m1", "lattice_lengths_A": [3.885, 3.885, 6.591], "face": "(0001)", "cells_in_the_ending": 2, "outer_planes_before_relaxing": "Ag, Se₂ at 1.8 Å", "on_the_relaxed_bare_face": "each element's outermost atom lies at a depth of 0.0 Å for Ag, 1.2 Å for Se and 2.7 Å for Sc", "note": "The lattice lengths are the unstrained crystal's, and the bare levels the strained film's.", "hse06_gap_eV": 1.35, "r2scan_rvv10_gap_without_spin_orbit_coupling_eV": 0.91, "spin_orbit_coupling_included": true, "bare_ionisation_energy_eV": 4.48, "bare_electron_affinity_eV": 3.13}, "fit": "8 cells of AgScSe₂(0001) on 2 of Ba₂ZrS₄(110), with [01-10] along [1-10], in 110.5 Å² and 226 atoms; the film is strained by +4.2% and +1.4% in the plane and −2.1% along its normal", "values": {"valence_offset_eV": 1.55, "conduction_offset_eV": 1.53, "work_of_separation_J_per_m2": 0.7, "shortest_distance_across_A": 2.48, "interface_dipole_eV": -0.14, "alignment": "a broken gap (type III), with the lower conduction edge in Ba₂ZrS₄ and the higher valence edge in AgScSe₂"}, "standard_errors": {"valence_offset_eV": 0.2, "conduction_offset_eV": 0.2, "interface_dipole_eV": 0.2}, "definitions": {"valence_offset_eV": "The film's valence edge less the substrate's.", "conduction_offset_eV": "The film's conduction edge less the substrate's.", "work_of_separation_J_per_m2": "The energy to part the interface into two relaxed slabs, with the film still strained.", "shortest_distance_across_A": "The shortest distance between an atom of the substrate and one of the film.", "interface_dipole_eV": "How far joining raises the film's levels against the substrate's, from where a common vacuum level puts them.", "standard_errors": "Rough allowances for tied endings, a field in a slab, charge in r²SCAN's bands or a semimetal's gap on the k-mesh. They aren't statistical, and leave out the method's own error."}, "search": ["the learned potential PET-MAD, with D3's dispersion, relaxed 32 placings, and has a work of separation of 0.79 J/m² for this one", "Ba₂ZrS₄ ends, before relaxing and in one cell of its face, in S, Ba₂ZrS₂ at 1.8 Å (the cut goes through a plane of S₂, and leaves it partly filled, with S)", "AgScSe₂(0001) is made neutral by a partly filled outer plane, and ends, before relaxing and in 2 cells of its face, in Ag, Se₂ at 1.8 Å"], "other_endings": [], "bonding": "shortest distance across 2.48 Å (Ag–S, the film's atom first); contacts within 1.17 times their covalent radii and 0.7 Å of both atoms' shortest: Ag–S 3.6 per nm² at 2.48–2.50 Å, Ag–Zr 3.6 per nm² at 3.14–3.17 Å", "structure": {"cell_A": [[7.012, 0.0, 0.0], [0.0, 15.764, 0.0], [0.0, 0.0, 64.0]], "symbols": "S Ba Ba Zr S S S S Ba Ba Zr S S S S Ba Ba Zr S S S S Ba Ba Zr S S S S Ba Ba Zr S S S S Ba Ba Zr S S S S Ba Ba Zr S S S S Ba Ba Zr S S S S Ba Ba Zr S S S S Ba Ba Zr S S S S Ba Ba Zr S S S S Ba Ba Zr S S S S Ba Ba Zr S S S S Ba Ba Zr S S S Ag Se Se Sc Sc Se Se Ag Ag Se Se Sc Sc Se Se Ag Ag Se Se Sc Sc Se Se Ag Ag Se Se Sc Sc Se Se Ag Ag Se Se Sc Sc Se Se Ag Ag Se Se Sc Sc Se Se Ag Ag Se Se Sc Sc Se Se Ag Ag Se Se Sc Sc Se Se Ag Ag Se Se Sc Sc Se Se Ag Ag Se Se Sc Sc Se Se Ag Ag Se Se Sc Sc Se Se Ag Ag Se Se Sc Sc Se Se Ag Ag Se Se Sc Sc Se Se Ag Ag Se Se Sc Sc Se Se Ag Ag Se Se Sc Sc Se Se Ag Ag Se Se Sc Sc Se Se Ag", "substrate_atoms": 98, "positions_from_the_learned_potential_A": [[4.85, 0.0, 6.99], [0.1, 5.55, 8.76], [3.61, 2.32, 8.75], [6.75, 15.76, 8.44], [0.23, 2.47, 8.55], [3.74, 5.41, 8.53], [1.92, 15.76, 10.07], [5.44, 15.75, 10.44], [3.58, 5.66, 12.05], [0.07, 2.21, 12.05], [3.46, 15.76, 11.97], [3.53, 2.59, 12.02], [0.02, 5.28, 12.03], [5.26, 0.0, 13.76], [1.75, 0.0, 13.76], [0.0, 5.65, 15.51], [3.51, 2.24, 15.51], [0.0, 0.0, 15.51], [0.0, 2.58, 15.51], [3.51, 5.3, 15.51], [1.75, 0.0, 17.26], [5.26, 0.0, 17.26], [3.51, 5.65, 19.02], [7.01, 2.24, 19.02], [3.51, 0.0, 19.02], [3.51, 2.58, 19.02], [7.01, 5.3, 19.02], [5.26, 0.0, 20.77], [1.75, 0.0, 20.77], [0.0, 5.65, 22.52], [3.51, 2.24, 22.52], [0.0, 0.0, 22.52], [0.0, 2.58, 22.52], [3.51, 5.3, 22.52], [1.75, 0.0, 24.27], [5.26, 0.0, 24.27], [3.56, 5.65, 25.88], [0.08, 2.23, 25.89], [3.49, 15.76, 26.06], [3.53, 2.59, 26.05], [6.99, 5.29, 26.06], [5.54, 15.76, 27.56], [1.96, 15.76, 27.99], [6.93, 5.54, 29.39], [3.59, 2.31, 29.33], [6.81, 0.0, 29.61], [0.29, 2.5, 29.58], [3.63, 5.4, 29.61], [4.85, 0.01, 30.89], [1.35, 7.88, 6.99], [3.61, 13.44, 8.76], [0.1, 10.2, 8.75], [3.24, 7.88, 8.44], [3.73, 10.35, 8.55], [0.23, 13.29, 8.53], [5.43, 7.88, 10.07], [1.93, 7.87, 10.44], [0.07, 13.54, 12.05], [3.57, 10.1, 12.05], [6.96, 7.88, 11.97], [0.03, 10.47, 12.02], [3.52, 13.17, 12.03], [1.75, 7.88, 13.76], [5.26, 7.88, 13.76], [3.51, 13.53, 15.51], [7.01, 10.12, 15.51], [3.51, 7.88, 15.51], [3.51, 10.46, 15.51], [7.01, 13.18, 15.51], [5.26, 7.88, 17.26], [1.75, 7.88, 17.26], [0.0, 13.53, 19.02], [3.51, 10.12, 19.02], [7.01, 7.88, 19.02], [0.0, 10.46, 19.02], [3.51, 13.18, 19.02], [1.75, 7.88, 20.77], [5.26, 7.88, 20.77], [3.51, 13.53, 22.52], [7.01, 10.12, 22.52], [3.51, 7.88, 22.52], [3.51, 10.46, 22.52], [7.01, 13.18, 22.52], [5.26, 7.88, 24.27], [1.75, 7.88, 24.27], [0.08, 13.53, 25.89], [3.55, 10.11, 25.88], [6.95, 7.88, 26.09], [6.99, 10.48, 26.06], [3.53, 13.17, 26.05], [2.01, 7.88, 27.5], [5.37, 7.89, 27.98], [3.59, 13.46, 29.34], [6.92, 10.22, 29.41], [3.15, 7.88, 29.61], [3.62, 10.37, 29.6], [0.29, 13.27, 29.59], [1.09, 7.88, 30.78], [4.66, 11.86, 57.01], [6.96, 0.03, 55.73], [3.42, 13.82, 55.73], [4.66, 11.85, 54.15], [1.06, 13.82, 54.29], [5.81, 13.82, 52.69], [2.28, 11.85, 52.78], [4.65, 11.85, 51.0], [1.14, 13.82, 51.0], [6.98, 0.02, 49.27], [3.47, 13.82, 49.27], [4.65, 11.84, 47.77], [1.14, 13.82, 47.77], [5.82, 13.82, 46.27], [2.31, 11.85, 46.27], [4.65, 11.85, 44.54], [1.14, 13.82, 44.54], [6.98, 0.02, 42.82], [3.47, 13.82, 42.82], [4.65, 11.84, 41.32], [1.14, 13.82, 41.32], [5.82, 13.82, 39.82], [2.31, 11.85, 39.82], [4.65, 11.85, 38.09], [1.14, 13.82, 38.09], [6.98, 0.02, 36.42], [3.49, 13.83, 36.34], [4.71, 11.82, 34.84], [1.12, 13.83, 34.93], [5.84, 13.78, 33.49], [2.35, 11.9, 33.36], [0.98, 13.82, 31.89], [4.66, 0.04, 57.01], [6.96, 3.97, 55.73], [3.42, 2.0, 55.73], [4.66, 0.03, 54.15], [1.06, 2.0, 54.29], [5.81, 2.0, 52.69], [2.28, 0.02, 52.78], [4.65, 0.02, 51.0], [1.14, 1.99, 51.0], [6.98, 3.96, 49.27], [3.47, 1.99, 49.27], [4.65, 0.02, 47.77], [1.14, 1.99, 47.77], [5.82, 1.99, 46.27], [2.31, 0.02, 46.27], [4.65, 0.02, 44.54], [1.14, 1.99, 44.54], [6.98, 3.96, 42.82], [3.47, 1.99, 42.82], [4.65, 0.02, 41.32], [1.14, 1.99, 41.32], [5.82, 1.99, 39.82], [2.31, 0.02, 39.82], [4.65, 0.02, 38.09], [1.14, 1.99, 38.09], [0.02, 3.98, 36.4], [3.49, 1.97, 36.34], [4.68, 0.02, 34.82], [1.12, 1.98, 34.93], [5.83, 2.02, 33.49], [2.24, 0.02, 33.31], [0.98, 1.97, 31.89], [4.66, 3.98, 57.01], [6.96, 7.91, 55.73], [3.42, 5.94, 55.73], [4.66, 3.97, 54.15], [1.06, 5.94, 54.29], [5.81, 5.94, 52.69], [2.28, 3.97, 52.78], [4.65, 3.96, 51.0], [1.14, 5.93, 51.0], [6.98, 7.9, 49.27], [3.47, 5.93, 49.27], [4.65, 3.96, 47.77], [1.14, 5.93, 47.77], [5.82, 5.93, 46.27], [2.31, 3.96, 46.27], [4.65, 3.96, 44.54], [1.14, 5.93, 44.54], [6.98, 7.9, 42.82], [3.47, 5.93, 42.82], [4.65, 3.96, 41.32], [1.14, 5.93, 41.32], [5.82, 5.93, 39.82], [2.31, 3.96, 39.82], [4.65, 3.96, 38.09], [1.14, 5.93, 38.09], [0.08, 7.9, 36.37], [3.56, 5.91, 36.36], [4.71, 3.99, 34.84], [1.22, 5.89, 34.85], [5.97, 5.9, 33.35], [2.34, 3.9, 33.36], [3.59, 5.89, 32.05], [4.66, 7.92, 57.01], [6.96, 11.85, 55.73], [3.42, 9.88, 55.73], [4.66, 7.91, 54.15], [1.06, 9.88, 54.29], [5.81, 9.88, 52.69], [2.28, 7.91, 52.78], [4.65, 7.91, 51.0], [1.14, 9.88, 51.0], [6.98, 11.85, 49.27], [3.47, 9.87, 49.27], [4.65, 7.9, 47.77], [1.14, 9.87, 47.77], [5.82, 9.87, 46.27], [2.31, 7.9, 46.27], [4.65, 7.91, 44.54], [1.14, 9.88, 44.54], [6.98, 11.85, 42.82], [3.47, 9.87, 42.82], [4.65, 7.9, 41.32], [1.14, 9.87, 41.32], [5.82, 9.87, 39.82], [2.31, 7.9, 39.82], [4.65, 7.91, 38.09], [1.14, 9.88, 38.09], [0.02, 11.82, 36.4], [3.56, 9.89, 36.36], [4.86, 7.9, 34.84], [1.22, 9.92, 34.85], [5.97, 9.89, 33.34], [2.53, 7.9, 33.57], [3.59, 9.89, 32.04]], "relaxed_positions_A": [[4.85, 0.0, 6.99], [0.1, 5.55, 8.76], [3.61, 2.32, 8.75], [6.75, 15.76, 8.44], [0.23, 2.47, 8.55], [3.74, 5.41, 8.53], [1.92, 15.76, 10.07], [5.44, 15.75, 10.44], [3.58, 5.66, 12.05], [0.07, 2.21, 12.05], [3.46, 15.76, 11.97], [3.53, 2.59, 12.02], [0.02, 5.28, 12.03], [5.26, 0.0, 13.76], [1.75, 0.0, 13.76], [0.0, 5.65, 15.51], [3.51, 2.24, 15.51], [0.0, 0.0, 15.51], [0.0, 2.58, 15.51], [3.51, 5.3, 15.51], [1.75, 0.0, 17.26], [5.26, 0.0, 17.26], [3.51, 5.65, 19.02], [7.01, 2.24, 19.02], [3.51, 0.0, 19.02], [3.51, 2.58, 19.02], [7.01, 5.3, 19.02], [5.26, 0.0, 20.77], [1.75, 0.0, 20.77], [0.0, 5.65, 22.52], [3.51, 2.24, 22.52], [0.0, 0.0, 22.52], [0.0, 2.58, 22.52], [3.51, 5.3, 22.52], [1.75, 0.0, 24.27], [5.26, 0.0, 24.27], [3.55, 5.67, 25.93], [0.08, 2.22, 25.93], [3.5, 15.76, 26.08], [3.54, 2.59, 26.03], [6.98, 5.29, 26.04], [5.51, 15.77, 27.58], [1.94, 15.77, 27.97], [6.87, 5.53, 29.43], [3.58, 2.32, 29.35], [6.81, 0.01, 29.65], [0.28, 2.5, 29.55], [3.58, 5.4, 29.57], [4.82, 0.01, 30.88], [1.35, 7.88, 6.99], [3.61, 13.44, 8.76], [0.1, 10.2, 8.75], [3.24, 7.88, 8.44], [3.73, 10.35, 8.55], [0.23, 13.29, 8.53], [5.43, 7.88, 10.07], [1.93, 7.87, 10.44], [0.07, 13.54, 12.05], [3.57, 10.1, 12.05], [6.96, 7.88, 11.97], [0.03, 10.47, 12.02], [3.52, 13.17, 12.03], [1.75, 7.88, 13.76], [5.26, 7.88, 13.76], [3.51, 13.53, 15.51], [7.01, 10.12, 15.51], [3.51, 7.88, 15.51], [3.51, 10.46, 15.51], [7.01, 13.18, 15.51], [5.26, 7.88, 17.26], [1.75, 7.88, 17.26], [0.0, 13.53, 19.02], [3.51, 10.12, 19.02], [7.01, 7.88, 19.02], [0.0, 10.46, 19.02], [3.51, 13.18, 19.02], [1.75, 7.88, 20.77], [5.26, 7.88, 20.77], [3.51, 13.53, 22.52], [7.01, 10.12, 22.52], [3.51, 7.88, 22.52], [3.51, 10.46, 22.52], [7.01, 13.18, 22.52], [5.26, 7.88, 24.27], [1.75, 7.88, 24.27], [0.08, 13.54, 25.94], [3.55, 10.1, 25.93], [6.95, 7.89, 26.11], [6.98, 10.48, 26.04], [3.54, 13.17, 26.03], [1.96, 7.88, 27.53], [5.35, 7.89, 27.98], [3.58, 13.45, 29.36], [6.87, 10.24, 29.44], [3.1, 7.89, 29.65], [3.58, 10.37, 29.57], [0.27, 13.27, 29.55], [1.02, 7.88, 30.77], [4.69, 11.86, 56.97], [7.0, 0.02, 55.69], [3.46, 13.82, 55.69], [4.7, 11.84, 54.11], [1.09, 13.81, 54.25], [5.85, 13.81, 52.65], [2.32, 11.84, 52.74], [4.68, 11.84, 50.96], [1.18, 13.81, 50.96], [7.02, 0.02, 49.23], [3.51, 13.81, 49.23], [4.68, 11.84, 47.73], [1.18, 13.81, 47.73], [5.86, 13.81, 46.23], [2.35, 11.84, 46.23], [4.68, 11.84, 44.5], [1.18, 13.81, 44.5], [7.02, 0.02, 42.78], [3.51, 13.81, 42.78], [4.68, 11.84, 41.28], [1.18, 13.81, 41.28], [5.86, 13.81, 39.78], [2.35, 11.84, 39.78], [4.68, 11.84, 38.05], [1.18, 13.81, 38.05], [6.99, 0.01, 36.4], [3.5, 13.83, 36.31], [4.73, 11.83, 34.81], [1.12, 13.82, 34.92], [5.85, 13.78, 33.45], [2.36, 11.9, 33.32], [1.02, 13.85, 31.85], [4.69, 0.03, 56.97], [7.0, 3.96, 55.69], [3.46, 1.99, 55.69], [4.7, 0.02, 54.11], [1.09, 1.99, 54.25], [5.85, 1.99, 52.65], [2.32, 0.02, 52.74], [4.68, 0.02, 50.96], [1.18, 1.99, 50.96], [7.02, 3.96, 49.23], [3.51, 1.99, 49.23], [4.68, 0.01, 47.73], [1.18, 1.98, 47.73], [5.86, 1.99, 46.23], [2.35, 0.02, 46.23], [4.68, 0.02, 44.5], [1.18, 1.99, 44.5], [7.02, 3.96, 42.78], [3.51, 1.99, 42.78], [4.68, 0.01, 41.28], [1.18, 1.98, 41.28], [5.86, 1.99, 39.78], [2.35, 0.02, 39.78], [4.68, 0.02, 38.05], [1.18, 1.99, 38.05], [0.03, 3.98, 36.38], [3.5, 1.96, 36.31], [4.71, 0.01, 34.81], [1.12, 1.97, 34.92], [5.85, 2.01, 33.45], [2.24, 0.01, 33.28], [1.02, 1.93, 31.85], [4.69, 3.97, 56.97], [7.0, 7.9, 55.69], [3.46, 5.94, 55.69], [4.7, 3.96, 54.11], [1.09, 5.93, 54.25], [5.85, 5.93, 52.65], [2.32, 3.96, 52.74], [4.68, 3.96, 50.96], [1.18, 5.93, 50.96], [7.02, 7.9, 49.23], [3.51, 5.93, 49.23], [4.68, 3.96, 47.73], [1.18, 5.93, 47.73], [5.86, 5.93, 46.23], [2.35, 3.96, 46.23], [4.68, 3.96, 44.5], [1.18, 5.93, 44.5], [7.02, 7.9, 42.78], [3.51, 5.93, 42.78], [4.68, 3.96, 41.28], [1.18, 5.93, 41.28], [5.86, 5.93, 39.78], [2.35, 3.96, 39.78], [4.68, 3.96, 38.05], [1.18, 5.93, 38.05], [0.11, 7.9, 36.33], [3.58, 5.9, 36.33], [4.73, 3.97, 34.81], [1.24, 5.88, 34.83], [5.99, 5.9, 33.31], [2.36, 3.89, 33.32], [3.61, 5.89, 32.03], [4.69, 7.91, 56.97], [7.0, 11.84, 55.69], [3.46, 9.88, 55.69], [4.7, 7.9, 54.11], [1.09, 9.87, 54.25], [5.85, 9.87, 52.65], [2.32, 7.9, 52.74], [4.68, 7.9, 50.96], [1.18, 9.87, 50.96], [7.02, 11.84, 49.23], [3.51, 9.87, 49.23], [4.68, 7.9, 47.73], [1.18, 9.87, 47.73], [5.86, 9.87, 46.23], [2.35, 7.9, 46.23], [4.68, 7.9, 44.5], [1.18, 9.87, 44.5], [7.02, 11.84, 42.78], [3.51, 9.87, 42.78], [4.68, 7.9, 41.28], [1.18, 9.87, 41.28], [5.86, 9.87, 39.78], [2.35, 7.9, 39.78], [4.68, 7.9, 38.05], [1.18, 9.87, 38.05], [0.04, 11.81, 36.37], [3.58, 9.89, 36.33], [4.88, 7.9, 34.82], [1.25, 9.92, 34.83], [5.99, 9.9, 33.31], [2.57, 7.9, 33.52], [3.61, 9.89, 32.02]], "largest_force_eV_per_A": 0.054}, "notes_on_the_results": {"warnings": ["Ba₂ZrS₄'s bare levels, and so the dipole, are those of its partly filled plane, and may be far from a real surface's. So may the line-up, where the crystals hardly bond.", "AgScSe₂'s bare levels, and so the dipole, are those of its partly filled plane, and may be far from a real surface's. So may the line-up, where the crystals hardly bond.", "In r²SCAN's narrower gaps the two crystals' bands overlap, so charge that passes between them may make the offsets too small.", "The joined cell has rearranged, moving an atom of Ag in AgScSe₂ by 2.5 Å, and another search could end elsewhere.", "Alone, the slab of AgScSe₂ has rearranged, moving an atom of Ag by 2.6 Å, much as in the joined cell. Its bare levels are that slab's, and the work is measured against it."]}, "run_times": ["structure search with the learned potential PET-MAD and D3 (226 atoms): 386 s on 16 vCPUs (AMD EPYC).", "r²SCAN+rVV10 potentials and edges of a bulk crystal in our DFT code, 2 runs (4 to 7 atoms): 3 to 7 s each on 16 vCPUs (AMD EPYC).", "HSE06 band edges of a bulk crystal in our DFT code, 2 runs (4 to 7 atoms): 10 to 14 s each on 16 vCPUs (AMD EPYC).", "r²SCAN+rVV10 relaxation of a slab in our DFT code, 3 runs (98 to 226 atoms): 134 to 1,281 s each on 16 vCPUs (Intel Xeon).", "r²SCAN+rVV10 single point of a slab in our DFT code (226 atoms): 269 s on 60 vCPUs (Intel Xeon).", "r²SCAN+rVV10 single point of a slab in our DFT code, 2 runs (98 to 128 atoms): 157 to 350 s each on 16 vCPUs (Intel Xeon)."]}